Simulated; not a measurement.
{"material": "P-4m2 CdZnTe₂(100) [zincblende (110)] on P4₂/mnm MgSb₂O₆(100)", "family": "junctions of semiconductors and insulators", "design": {"substrate": "MgSb2O6", "film": "CdZnTe2", "fit": 1}, "method": "One abrupt interface between two stoichiometric slabs in vacuum, at 0 K, with the film strained to the substrate. Indices are on the axes of each space group's standard setting. Each crystal was relaxed beforehand in r²SCAN+rVV10 in VASP. The learned potential PET-MAD ranked its faces and endings, and with D3 chose the arrangement, and but for magnetic metals and some other magnets set the film's thinning and inner displacements and each slab's far face, which DFT holds as they are. r²SCAN+rVV10 in our DFT code (PAW, 480 eV, dipole correction) relaxed up to 6 Å on each side of the interface, and the same atoms of each slab alone, for up to three pairs of endings. The values are those of the pair with the highest work of separation less the cost of its two cuts, which is the potential's less what the bare slabs gain in DFT. Band edges are those of the unstrained bulk crystals in HSE06, plus any spin–orbit shift from r²SCAN in VASP, lined up by the atoms' potentials in each slab's middle, and followed to the interface along any field there.", "check_against_measurements": {"summary": "The valence offsets were compared with published measurements on 103 pairs, whatever face was measured, and the conduction offsets on 40, many of them derived from measured gaps. They were 0.91 and 0.93 eV off (root mean square). Half of the valence offsets were within 0.38 eV, but 19 missed by over 1 eV, and the worst by 3.9 eV. Sorted afterwards, those with a face that is said to be made neutral by a partly filled plane, or with a warning of a field, did no better than predicting no change, and those with a gap of over 6 eV were about 1.2 eV off. The work and the dipole are unchecked. About a fifth of the library was added after this comparison: most of its magnets, ordered alloys and semimetals, every crystal of over 24 atoms, and those with Pr, Nd or a noble gas.", "properties": {"valence offset": {"bar": "missed, with a mean error in a change of 0.92 eV, against a bar of 0.35 and 1.76 for predicting no change", "least_change_taken_as_resolved": "0.95 eV"}, "conduction offset": {"bar": "missed, with a mean error in a change of 0.70 eV, against a bar of 0.35 and 1.42 for predicting no change", "least_change_taken_as_resolved": "0.95 eV"}}}, "warnings": ["Under this face, CdZnTe₂'s ordered cell has planes with unlike shares of Cd and Zn, where a random alloy's are alike. So its bare levels and the values belong to this ordering and ending, and needn't be the alloy's.", "CdZnTe₂ is a small ordered cell, which stands for a crystal whose mixed atoms are usually disordered. Its gap and band edges may differ from a random one's by a few tenths of an eV.", "Nothing tests how far the two crystals would react in time, or whether this interface could be grown. Other faces, endings or oxygen contents can give very different values."], "substrate": {"formula": "MgSb2O6", "space_group": "P4_2/mnm", "lattice_lengths_A": [4.65, 4.65, 9.254], "face": "(100)", "cells_in_the_ending": 1, "outer_planes_before_relaxing": "O₃, MgSb₂ at 0.9 Å, O₃ at 1.8 Å, O₃ at 2.3 Å", "on_the_relaxed_bare_face": "each element's outermost atom lies at a depth of 0.0 Å for O, 1.0 Å for Mg and 1.1 Å for Sb", "hse06_gap_eV": 3.27, "r2scan_rvv10_gap_without_spin_orbit_coupling_eV": 2.16, "spin_orbit_coupling_included": true, "bare_ionisation_energy_eV": 9.53, "bare_electron_affinity_eV": 6.26}, "film": {"formula": "CdZnTe2", "space_group": "P-4m2", "lattice_lengths_A": [4.431, 4.431, 6.381], "face": "(100)", "cells_in_the_ending": 1, "outer_planes_before_relaxing": "ZnTe, CdTe at 2.2 Å", "on_the_relaxed_bare_face": "each element's outermost atom lies at a depth of 0.0 Å for Te, 0.8 Å for Zn and 2.3 Å for Cd", "note": "The lattice lengths are the unstrained crystal's, and the bare levels the strained film's.", "hse06_gap_eV": 1.53, "r2scan_rvv10_gap_without_spin_orbit_coupling_eV": 1.36, "spin_orbit_coupling_included": true, "bare_ionisation_energy_eV": 5.45, "bare_electron_affinity_eV": 3.92}, "fit": "3 cells of CdZnTe₂(100) on 2 of MgSb₂O₆(100), with [010] along [010], in 86.1 Å² and 204 atoms; the film is strained by +5.0% and −3.3% in the plane and +0.3% along its normal", "values": {"valence_offset_eV": 2.89, "conduction_offset_eV": 1.15, "work_of_separation_J_per_m2": 0.78, "shortest_distance_across_A": 1.94, "interface_dipole_eV": -1.2, "alignment": "staggered (type II), with the lower conduction edge in MgSb₂O₆ and the higher valence edge in CdZnTe₂"}, "standard_errors": {}, "definitions": {"valence_offset_eV": "The film's valence edge less the substrate's.", "conduction_offset_eV": "The film's conduction edge less the substrate's.", "work_of_separation_J_per_m2": "The energy to part the interface into two relaxed slabs, with the film still strained.", "shortest_distance_across_A": "The shortest distance between an atom of the substrate and one of the film.", "interface_dipole_eV": "How far joining raises the film's levels against the substrate's, from where a common vacuum level puts them."}, "search": ["the learned potential PET-MAD, with D3's dispersion, relaxed 32 placings of 2 pairs of endings, and has a work of separation of 0.82 J/m² for this one", "MgSb₂O₆ ends, before relaxing and in one cell of its face, in O₃, MgSb₂ at 0.9 Å, O₃ at 1.8 Å, O₃ at 2.3 Å", "CdZnTe₂ ends, before relaxing and in one cell of its face, in ZnTe, CdTe at 2.2 Å", "CdZnTe₂'s indices are on its ordered cell's axes, and its (100) is the (110) face of its parent zincblende"], "other_endings": ["in the same DFT with CdZnTe₂ ending in CdTe, ZnTe at 2.2 Å, which ranks 0.14 J/m² behind: valence offset +3.01 eV, conduction offset +1.26 eV, dipole −1.24 eV and work of separation 0.64 J/m², with a bare ionisation energy of 5.29 eV for CdZnTe₂ and Cd–O nearest across (its joined cell's furthest atom, of Cd, moved 0.58 Å)"], "bonding": "shortest distance across 1.94 Å (Zn–O, the film's atom first); contacts within 1.17 times their covalent radii and 0.7 Å of both atoms' shortest: Zn–O 3.5 per nm² at 1.94–2.03 Å, Te–Sb 2.3 per nm² at 2.96 Å, Te–Mg 1.2 per nm² at 3.05 Å", "structure": {"cell_A": [[4.65, 0.0, 0.0], [0.0, 18.508, 0.0], [0.0, 0.0, 53.76]], "symbols": "O O O Mg Sb Sb O O O O O O Mg Sb Sb O O O O O O Mg Sb Sb O O O O O O Mg Sb Sb O O O O O O Mg Sb Sb O O O O O O Mg Sb Sb O O O O O O Mg Sb Sb O O O O O O Mg Sb Sb O O O O O O Mg Sb Sb O O O O O O Mg Sb Sb O O O O O O Mg Sb Sb O O O O O O Mg Sb Sb O O O O O O Mg Sb Sb O O O O O O Mg Sb Sb O O O O O O Mg Sb Sb O O O O O O Mg Sb Sb O O O Cd Te Zn Te Cd Te Zn Te Cd Te Zn Te Cd Te Zn Te Cd Te Zn Te Cd Te Zn Te Cd Te Zn Te Cd Te Zn Te Cd Te Zn Te Cd Te Zn Te Cd Te Zn Te Cd Te Zn Te Cd Te Zn Te Cd Te Zn Te Cd Te Zn Te", "substrate_atoms": 144, "positions_from_the_learned_potential_A": [[2.92, 6.29, 6.78], [2.92, 2.96, 6.78], [3.15, 18.51, 6.9], [2.37, 4.63, 7.75], [2.41, 1.56, 7.88], [2.41, 7.7, 7.88], [1.31, 18.51, 8.61], [1.27, 3.02, 8.72], [1.27, 6.24, 8.72], [3.68, 7.7, 9.36], [3.68, 1.56, 9.36], [3.7, 4.63, 9.33], [0.02, 0.0, 10.24], [4.64, 6.17, 10.21], [4.64, 3.08, 10.21], [0.89, 4.63, 11.09], [0.94, 1.59, 11.12], [0.94, 7.67, 11.12], [3.26, 6.21, 11.64], [3.26, 3.04, 11.64], [3.22, 0.0, 11.68], [2.33, 4.63, 12.55], [2.33, 1.55, 12.55], [2.33, 7.7, 12.55], [1.44, 0.0, 13.44], [1.4, 3.04, 13.47], [1.4, 6.21, 13.47], [3.73, 7.67, 13.96], [3.73, 1.59, 13.96], [3.76, 4.63, 13.99], [0.0, 0.0, 14.88], [0.0, 6.18, 14.88], [0.0, 3.08, 14.88], [0.89, 4.63, 15.77], [0.92, 1.59, 15.8], [0.92, 7.67, 15.8], [3.25, 6.21, 16.28], [3.25, 3.04, 16.28], [3.21, 0.0, 16.32], [2.33, 4.63, 17.2], [2.33, 1.55, 17.2], [2.33, 7.7, 17.2], [1.44, 0.0, 18.09], [1.4, 3.04, 18.13], [1.4, 6.21, 18.13], [3.73, 7.67, 18.61], [3.73, 1.59, 18.61], [3.76, 4.63, 18.64], [0.0, 0.0, 19.53], [0.0, 6.18, 19.53], [0.0, 3.08, 19.53], [0.89, 4.62, 20.42], [0.93, 1.57, 20.45], [0.93, 7.66, 20.45], [3.27, 6.22, 20.99], [3.28, 3.04, 20.98], [3.24, 18.51, 21.0], [2.34, 4.65, 21.86], [2.32, 1.54, 21.85], [2.3, 7.7, 21.88], [1.4, 18.5, 22.76], [1.39, 3.07, 22.71], [1.33, 6.19, 22.79], [3.59, 7.68, 23.38], [3.61, 1.59, 23.34], [3.68, 4.61, 23.5], [0.01, 0.03, 24.29], [0.02, 6.25, 24.3], [0.09, 3.06, 24.13], [0.93, 4.57, 25.15], [0.67, 1.71, 25.28], [0.83, 7.7, 25.2], [2.92, 15.55, 6.78], [2.92, 12.21, 6.78], [3.15, 9.25, 6.9], [2.37, 13.88, 7.75], [2.41, 10.81, 7.88], [2.41, 16.95, 7.88], [1.31, 9.25, 8.61], [1.27, 12.27, 8.72], [1.27, 15.49, 8.72], [3.68, 16.95, 9.36], [3.68, 10.81, 9.36], [3.7, 13.88, 9.33], [0.02, 9.25, 10.24], [4.64, 15.43, 10.21], [4.64, 12.34, 10.21], [0.89, 13.88, 11.09], [0.94, 10.84, 11.12], [0.94, 16.92, 11.12], [3.26, 15.46, 11.64], [3.26, 12.3, 11.64], [3.22, 9.25, 11.68], [2.33, 13.88, 12.55], [2.33, 10.8, 12.55], [2.33, 16.96, 12.55], [1.44, 9.25, 13.44], [1.4, 12.3, 13.47], [1.4, 15.47, 13.47], [3.73, 16.92, 13.96], [3.73, 10.84, 13.96], [3.76, 13.88, 13.99], [0.0, 9.25, 14.88], [0.0, 15.43, 14.88], [0.0, 12.33, 14.88], [0.89, 13.88, 15.77], [0.92, 10.84, 15.8], [0.92, 16.92, 15.8], [3.25, 15.47, 16.28], [3.25, 12.3, 16.28], [3.21, 9.25, 16.32], [2.33, 13.88, 17.2], [2.33, 10.8, 17.2], [2.33, 16.96, 17.2], [1.44, 9.25, 18.09], [1.4, 12.3, 18.13], [1.4, 15.47, 18.13], [3.73, 16.92, 18.61], [3.73, 10.84, 18.61], [3.76, 13.88, 18.64], [0.0, 9.25, 19.53], [0.0, 15.43, 19.53], [0.0, 12.33, 19.53], [0.89, 13.88, 20.42], [0.93, 10.85, 20.46], [0.93, 16.93, 20.45], [3.29, 15.47, 20.99], [3.27, 12.29, 21.0], [3.23, 9.26, 21.03], [2.32, 13.86, 21.85], [2.3, 10.81, 21.89], [2.33, 16.97, 21.85], [1.36, 9.26, 22.71], [1.32, 12.3, 22.81], [1.38, 15.46, 22.7], [3.61, 16.9, 23.39], [3.59, 10.84, 23.42], [3.63, 13.9, 23.44], [0.07, 9.22, 24.18], [0.09, 15.41, 24.11], [4.64, 12.31, 24.3], [0.9, 13.93, 25.11], [0.84, 10.79, 25.17], [0.72, 16.8, 25.24], [3.27, 14.49, 46.31], [0.95, 9.67, 46.98], [0.95, 10.9, 44.67], [3.28, 12.29, 44.63], [3.28, 14.02, 42.41], [0.95, 9.47, 42.42], [0.96, 10.92, 40.19], [3.28, 12.3, 40.19], [3.28, 14.02, 37.97], [0.95, 9.47, 37.97], [0.96, 10.92, 35.75], [3.28, 12.3, 35.75], [3.28, 14.02, 33.53], [0.95, 9.47, 33.53], [0.96, 10.93, 31.31], [3.28, 12.3, 31.28], [3.24, 14.11, 29.08], [1.03, 9.43, 29.13], [1.0, 11.0, 27.08], [3.31, 12.31, 26.94], [3.27, 8.32, 46.31], [0.95, 3.5, 46.98], [0.95, 4.73, 44.67], [3.28, 6.12, 44.63], [3.28, 7.86, 42.41], [0.95, 3.3, 42.42], [0.96, 4.75, 40.19], [3.28, 6.13, 40.19], [3.28, 7.86, 37.97], [0.95, 3.3, 37.97], [0.96, 4.75, 35.75], [3.28, 6.13, 35.75], [3.28, 7.86, 33.53], [0.95, 3.3, 33.53], [0.94, 4.78, 31.32], [3.27, 6.16, 31.28], [3.36, 7.87, 29.0], [0.96, 3.23, 29.21], [0.97, 4.77, 27.14], [3.28, 6.04, 26.91], [3.27, 2.15, 46.31], [0.95, 15.84, 46.98], [0.95, 17.07, 44.67], [3.28, 18.46, 44.63], [3.28, 1.69, 42.41], [0.95, 15.64, 42.42], [0.96, 17.09, 40.19], [3.28, 18.47, 40.19], [3.28, 1.69, 37.97], [0.95, 15.64, 37.97], [0.96, 17.09, 35.75], [3.28, 18.47, 35.75], [3.28, 1.69, 33.53], [0.95, 15.64, 33.53], [0.94, 17.13, 31.34], [3.27, 18.48, 31.33], [3.29, 1.65, 29.05], [0.91, 15.63, 29.18], [0.73, 17.26, 27.16], [3.05, 18.5, 26.91]], "relaxed_positions_A": [[2.92, 6.29, 6.78], [2.92, 2.96, 6.78], [3.15, 18.51, 6.9], [2.37, 4.63, 7.75], [2.41, 1.56, 7.88], [2.41, 7.7, 7.88], [1.31, 18.51, 8.61], [1.27, 3.02, 8.72], [1.27, 6.24, 8.72], [3.68, 7.7, 9.36], [3.68, 1.56, 9.36], [3.7, 4.63, 9.33], [0.02, 0.0, 10.24], [4.64, 6.17, 10.21], [4.64, 3.08, 10.21], [0.89, 4.63, 11.09], [0.94, 1.59, 11.12], [0.94, 7.67, 11.12], [3.26, 6.21, 11.64], [3.26, 3.04, 11.64], [3.22, 0.0, 11.68], [2.33, 4.63, 12.55], [2.33, 1.55, 12.55], [2.33, 7.7, 12.55], [1.44, 0.0, 13.44], [1.4, 3.04, 13.47], [1.4, 6.21, 13.47], [3.73, 7.67, 13.96], [3.73, 1.59, 13.96], [3.76, 4.63, 13.99], [0.0, 0.0, 14.88], [0.0, 6.18, 14.88], [0.0, 3.08, 14.88], [0.89, 4.63, 15.77], [0.92, 1.59, 15.8], [0.92, 7.67, 15.8], [3.25, 6.21, 16.28], [3.25, 3.04, 16.28], [3.21, 0.0, 16.32], [2.33, 4.63, 17.2], [2.33, 1.55, 17.2], [2.33, 7.7, 17.2], [1.44, 0.0, 18.09], [1.4, 3.04, 18.13], [1.4, 6.21, 18.13], [3.73, 7.67, 18.61], [3.73, 1.59, 18.61], [3.76, 4.63, 18.64], [0.0, 0.0, 19.53], [0.0, 6.18, 19.53], [0.0, 3.08, 19.53], [0.9, 4.62, 20.4], [0.94, 1.58, 20.43], [0.94, 7.66, 20.43], [3.26, 6.22, 20.96], [3.27, 3.04, 20.95], [3.23, 18.51, 20.98], [2.34, 4.65, 21.86], [2.32, 1.54, 21.84], [2.29, 7.69, 21.88], [1.4, 18.5, 22.74], [1.38, 3.06, 22.68], [1.32, 6.19, 22.76], [3.6, 7.67, 23.35], [3.62, 1.6, 23.31], [3.69, 4.61, 23.46], [0.0, 0.03, 24.29], [0.03, 6.24, 24.29], [0.1, 3.07, 24.12], [0.95, 4.57, 25.11], [0.69, 1.71, 25.24], [0.87, 7.7, 25.15], [2.92, 15.55, 6.78], [2.92, 12.21, 6.78], [3.15, 9.25, 6.9], [2.37, 13.88, 7.75], [2.41, 10.81, 7.88], [2.41, 16.95, 7.88], [1.31, 9.25, 8.61], [1.27, 12.27, 8.72], [1.27, 15.49, 8.72], [3.68, 16.95, 9.36], [3.68, 10.81, 9.36], [3.7, 13.88, 9.33], [0.02, 9.25, 10.24], [4.64, 15.43, 10.21], [4.64, 12.34, 10.21], [0.89, 13.88, 11.09], [0.94, 10.84, 11.12], [0.94, 16.92, 11.12], [3.26, 15.46, 11.64], [3.26, 12.3, 11.64], [3.22, 9.25, 11.68], [2.33, 13.88, 12.55], [2.33, 10.8, 12.55], [2.33, 16.96, 12.55], [1.44, 9.25, 13.44], [1.4, 12.3, 13.47], [1.4, 15.47, 13.47], [3.73, 16.92, 13.96], [3.73, 10.84, 13.96], [3.76, 13.88, 13.99], [0.0, 9.25, 14.88], [0.0, 15.43, 14.88], [0.0, 12.33, 14.88], [0.89, 13.88, 15.77], [0.92, 10.84, 15.8], [0.92, 16.92, 15.8], [3.25, 15.47, 16.28], [3.25, 12.3, 16.28], [3.21, 9.25, 16.32], [2.33, 13.88, 17.2], [2.33, 10.8, 17.2], [2.33, 16.96, 17.2], [1.44, 9.25, 18.09], [1.4, 12.3, 18.13], [1.4, 15.47, 18.13], [3.73, 16.92, 18.61], [3.73, 10.84, 18.61], [3.76, 13.88, 18.64], [0.0, 9.25, 19.53], [0.0, 15.43, 19.53], [0.0, 12.33, 19.53], [0.89, 13.88, 20.4], [0.94, 10.85, 20.43], [0.94, 16.93, 20.43], [3.28, 15.47, 20.96], [3.26, 12.29, 20.97], [3.22, 9.25, 21.01], [2.32, 13.86, 21.85], [2.3, 10.81, 21.88], [2.33, 16.97, 21.84], [1.36, 9.26, 22.68], [1.31, 12.29, 22.77], [1.37, 15.46, 22.68], [3.62, 16.89, 23.35], [3.6, 10.84, 23.39], [3.65, 13.9, 23.41], [0.07, 9.23, 24.18], [0.09, 15.4, 24.1], [4.65, 12.31, 24.28], [0.94, 13.91, 25.05], [0.85, 10.79, 25.14], [0.7, 16.79, 25.23], [3.27, 14.48, 46.31], [0.94, 9.66, 46.98], [0.95, 10.89, 44.67], [3.27, 12.28, 44.63], [3.27, 14.01, 42.41], [0.95, 9.46, 42.41], [0.95, 10.91, 40.19], [3.27, 12.29, 40.19], [3.27, 14.01, 37.97], [0.95, 9.46, 37.97], [0.95, 10.91, 35.75], [3.27, 12.29, 35.75], [3.27, 14.01, 33.52], [0.95, 9.46, 33.53], [0.95, 10.92, 31.31], [3.27, 12.28, 31.27], [3.23, 14.13, 29.13], [1.03, 9.43, 29.1], [1.01, 11.04, 27.06], [3.32, 12.36, 26.92], [3.27, 8.31, 46.31], [0.94, 3.49, 46.98], [0.95, 4.72, 44.67], [3.27, 6.11, 44.63], [3.27, 7.84, 42.41], [0.95, 3.29, 42.41], [0.95, 4.74, 40.19], [3.27, 6.12, 40.19], [3.27, 7.84, 37.97], [0.95, 3.29, 37.97], [0.95, 4.74, 35.75], [3.27, 6.12, 35.75], [3.27, 7.84, 33.52], [0.95, 3.29, 33.53], [0.94, 4.77, 31.33], [3.27, 6.15, 31.27], [3.37, 7.87, 29.02], [0.97, 3.21, 29.2], [0.98, 4.75, 27.13], [3.29, 6.03, 26.89], [3.27, 2.14, 46.31], [0.94, 15.83, 46.98], [0.95, 17.06, 44.67], [3.27, 18.44, 44.63], [3.27, 1.67, 42.41], [0.95, 15.63, 42.41], [0.95, 17.08, 40.19], [3.27, 18.46, 40.19], [3.27, 1.67, 37.97], [0.95, 15.63, 37.97], [0.95, 17.08, 35.75], [3.27, 18.46, 35.75], [3.27, 1.67, 33.52], [0.95, 15.63, 33.53], [0.94, 17.13, 31.36], [3.26, 18.46, 31.32], [3.3, 1.63, 29.05], [0.9, 15.64, 29.17], [0.7, 17.3, 27.16], [3.01, 18.54, 26.86]], "largest_force_eV_per_A": 0.046}, "run_times": ["structure search with the learned potential PET-MAD and D3 (204 atoms): 706 s on 16 vCPUs (AMD EPYC).", "r²SCAN+rVV10 potentials and edges of a bulk crystal in our DFT code, 2 runs (4 to 18 atoms): 5 to 7 s each on 16 vCPUs (AMD EPYC).", "HSE06 band edges of a bulk crystal in our DFT code, 2 runs (4 to 18 atoms): 8 s each on 16 vCPUs (AMD EPYC).", "r²SCAN+rVV10 relaxation of a slab in our DFT code, 5 runs (60 to 204 atoms): 58 to 2,003 s each on 16 vCPUs (AMD EPYC, Intel Xeon).", "r²SCAN+rVV10 single point of a slab in our DFT code, 5 runs (60 to 204 atoms): 94 to 1,056 s each on 16 vCPUs (AMD EPYC, Intel Xeon)."]}